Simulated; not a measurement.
{"formula": "Sr6GaRu2O12", "space_group": "C2/m", "property": "magnetic ground state among collinear orders", "method": {"name": "r²SCAN", "program": "dft", "known_error": "On oxides and halides that come out as metals without a U in our tests, it told rightly whether a magnet has a net moment or is an antiferromagnet in 25 of 44, and gave moments to 32 of 38 that have no magnetic order. Its competing phases and elements may have used one too. Put on one zero, their energies agreed within 0.13 meV per atom in nine of ten, but about one magnetic run in fifty ended in another state."}, "notes": ["The moments are spins alone, and a site's is that within a sphere whose radius is about 0.4 of its atom's shortest bond. That holds only a third to three quarters of a 4d or 5d ion's spin.", "A label such as O1 counts that element's sites, in the structure's order.", "Without a U, r²SCAN can turn an insulating oxide or halide with moments into a metal.", "r²SCAN can give a metal moments that are too large, or that the real one lacks, and can choose the wrong order."], "caution": "Some of these results are doubtful; see the notes after them.", "values": {"magnetic_order": "ferromagnetic", "kind_of_order_is_decided_in_this_method": false, "net_moment_μB_per_formula_unit": 5.0, "magnetisation_T": 0.2, "site_moments_μB": {"Ru": 1.32, "O1": 0.18, "O3": 0.11, "O4": 0.12, "O5": 0.1}, "spin_polarisation_at_fermi_level_percent": -100, "whole_band_gap_of_the_insulating_spin_eV": 2.01, "list_of_orders": [{"order": "parallel spins", "energy_meV_per_magnetic_atom": 0}, {"order": "spins opposed in none of the Ru–Ru pairs at 3.93 Å, 1/3 at 5.55 Å and 4/5 at 6.81 Å", "energy_meV_per_magnetic_atom": 0.9}, {"order": "spins opposed in none of the Ru–Ru pairs at 3.93 Å, 1/3 at 5.55 Å and 1/5 at 6.81 Å", "energy_meV_per_magnetic_atom": 2.2}, {"order": "spins opposed in none of the Ru–Ru pairs at 3.93 Å, none at 5.55 Å and all at 6.81 Å", "energy_meV_per_magnetic_atom": 2.5}, {"order": "spins opposed in all of the Ru–Ru pairs at 3.93 Å, none at 5.55 Å and 3/5 at 6.81 Å", "energy_meV_per_magnetic_atom": 63}]}, "structure": {"cell": {"a": 16.645, "b": 5.549, "c": 6.812, "beta": 114}, "sites": [["Sr", "4i", 0.1154, 0, 0.7093], ["Sr", "4i", 0.2109, 0, 0.2858], ["Sr", "4i", 0.4523, 0, 0.7158], ["Ga", "2a", 0, 0, 0], ["Ru", "4i", 0.3337, 0, 0.0006], ["O", "4e", 0.25, 0.25, 0], ["O", "4i", 0.0529, 0, 0.3166], ["O", "4i", 0.2794, 0, 0.681], ["O", "4i", 0.3857, 0, 0.3191], ["O", "8j", 0.0839, 0.2528, -0.0003]], "relaxed_in": "r²SCAN", "starting_structure": "a guess, made by putting other elements into another crystal's structure, and relaxing or resizing it with learned potentials"}, "ground_state": {"method": "r²SCAN", "program": "dft", "energy_above_hull_meV_per_atom": 1}, "notes_on_the_results": {"notes": ["By their coarse meshes of k-points, the list's energies can be several meV off.", "The polarisation is averaged over about 0.1 eV, and is negative since it favours the minority spin.", "The magnetic order is undecided, since the lowest states are too close to rank with confidence. One of them has opposed spins and no net moment, and the values are for another. The pairs that O bridges at over 140° are Ru–O–Ru at 3.93 Å (180°).", "This is the lowest state found from 19 collinear starts. The list's distances and energies, per Ru, are from rougher runs with fewer k-points, on the structure relaxed from parallel spins. With the two compared states relaxed and with the full k-points, the best other state lies 1.5 meV per Ru higher. The list leaves out further states, from +12.6 up.", "It is a half-metal, with its gap in the majority spin.", "The ground state leaves out spin–orbit coupling, which is strong on Ru, and can change or remove the moments, and with them the order and any gap."]}}